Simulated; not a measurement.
{"formula": "LaH2At", "space_group": "Pmmn", "property": "band gap", "method": {"name": "HSE06, without phonons or spin–orbit coupling, but for the values that name the coupling", "program": "dft", "known_error": "We have no test against measurement on compounds of Po or At, and in our tests on 56 of Tl, Pb or Bi, HSE06 without spin–orbit coupling missed the measured gap by 0.5 eV on average, and was usually too wide."}, "notes": ["HSE06's band edges were sought on its k-mesh, at points where the ground state's bands lie at or near their edges, and where its own levels pointed to a narrower gap. So a place that symmetry doesn't fix is usually taken from those bands, and is only rough.", "The change that spin–orbit coupling makes to the gap is from HSE06 made self-consistent with it.", "In our tests on 16 gaps under 4 eV, HSE06 with the coupling was 0.2 eV narrower than measured on average, and it can be 1 eV narrower in an ionic crystal.", "Coordinates of k are in the reciprocal axes of the conventional cell.", "The remaining notes are on the crystal's structure and ground state.", "Nearly all the compounds of At from which the hull is built are copies of like elements' compounds, so a missing competing phase is likelier than usual.", "Spin–orbit coupling, left out unless a result names it, is strong in At. In our r²SCAN tests it raised four astatides' formation energies by 0.2 eV per At atom, lowered KAtF₄'s by as much, and narrowed the astatides' gaps by up to 0.9 eV."], "structure": {"origin_choice": 2, "cell": {"a": 4.115, "b": 6.48, "c": 5.988}, "sites": [["La", "2a", 0.25, 0.25, 0.1123], ["H", "4e", 0.25, 0.5591, 0.9108], ["At", "2b", 0.25, 0.75, 0.3927]], "relaxed_in": "r²SCAN", "starting_structure": "a guess, made by putting other elements into another crystal's structure, with its cell estimated from like compounds, by learned potentials and a fit to DFT's volumes"}, "values": {"band_gap_eV": 2.77, "gap_type": "indirect", "valence_top_at": "Γ", "conduction_bottom_at": "near k = (0.48, 0, 0.5)", "least_direct_gap_eV": 3.06, "least_direct_gap_at": "near k = (0.46, 0, 0.5)", "band_gap_with_spin_orbit_eV": 2.01, "least_direct_gap_with_spin_orbit_eV": 2.49}, "ground_state": {"method": "r²SCAN", "program": "dft", "energy_above_hull_meV_per_atom": 24, "band_gap_eV": 2.5, "band_gap_with_spin_orbit_eV": 1.8, "magnetic_order": "none"}, "run_times": {"this_property": ["HSE06 single point with band energies, 2 runs (8 atoms): 11 s (36 k-points, bands at 3 k-points) and 20 s (64 k-points, bands at 6 k-points) on 16 vCPUs (Intel Xeon).", "HSE06+SOC single point with band energies (8 atoms, 36 k-points, bands at 3 k-points): 2.4 min on 16 vCPUs (Intel Xeon).", "Together these used 47 vCPU-minutes."]}}